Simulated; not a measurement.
{"material": "amorphous Sb₁₈Si₁₇Se₃₃.₁S₃₁.₉", "family": "chalcogenide glasses", "design": {"Ge": 0, "As": 0, "Sb": 18, "Si": 17, "Ga": 0, "chalcogens": {"Se": 51, "S": 49}}, "nominal_atomic_percent": {"Sb": 18, "Si": 17, "Se": 33.15, "S": 31.85}, "method": "One small cell of this glass. Two learned potentials were used, both NEPs fitted to r²SCAN-D3. The second is the first, fitted further with 1,739 structures of Sb with S, Se or Te. The second quenched this cell from the melt, at the density of its own larger glasses. The first's quench, which is also among the runs, only gave the glass's own record its density. r²SCAN-D3 in the DFT code relaxed the atoms without spin, with the volume held, and HSE06 was run on the result. A gap lies between a cell's highest filled and lowest empty levels at Γ. The gap without tail states leaves about four orbitals per hundred atoms out of each band. The formation energy is from the elements' crystals, with no correction. The quench is many orders of magnitude faster than any real melt's, and the glass has no hydrogen or pores, so a deposited film may be denser or lighter. This composition may crystallise or unmix when it is really melted. The potentials' structures are approximate, which can leave the gaps a little too narrow, and the second's haven't been compared with measurements. No glass with Sb and without Ge was compared with measurements.", "check_against_measurements": "None of these values has been checked against measurements.", "atoms_in_the_cell": {"S": 25, "Sb": 14, "Se": 26, "Si": 13}, "shows_crystalline_order": false, "formation_energy_ev_per_atom": -0.369, "r2scan_gap_ev": null, "r2scan_gap_without_tail_states_ev": 2.198, "hse06_gap_ev": null, "hse06_gap_without_tail_states_ev": 2.734, "relaxation": {"converged": true, "largest_force_left_ev_per_angstrom": 0.034}, "structure_from_the_learned_potential": {"cubic_cell_side_angstrom": 13.427, "positions_angstrom": {"S": [[1.691, 0.021, 8.073], [10.041, 1.488, 12.491], [11.007, 4.334, 2.444], [11.788, 7.362, 0.784], [5.765, 6.428, 9.374], [3.866, 0.769, 4.042], [2.73, 5.724, 7.809], [8.502, 11.983, 12.302], [13.152, 2.224, 0.514], [6.782, 12.157, 4.673], [7.56, 2.17, 7.382], [2.272, 8.404, 4.503], [10.92, 0.999, 6.499], [2.908, 0.679, 11.083], [5.123, 10.195, 12.868], [0.746, 5.071, 2.349], [1.029, 9.749, 0.724], [3.698, 9.093, 8.117], [6.056, 9.37, 2.688], [0.591, 11.541, 3.761], [13.12, 6.483, 9.192], [13.42, 2.038, 3.932], [8.271, 8.668, 0.154], [11.993, 7.438, 3.953], [6.035, 12.794, 1.593]], "Sb": [[5.297, 9.612, 6.301], [2.469, 10.951, 2.301], [1.869, 6.437, 12.876], [0.445, 7.079, 5.523], [0.637, 0.322, 10.27], [11.72, 3.11, 5.632], [4.709, 2.983, 4.764], [7.57, 7.088, 7.855], [6.339, 5.323, 2.09], [10.377, 3.958, 12.268], [9.686, 1.626, 8.537], [1.583, 10.471, 5.743], [6.349, 3.941, 11.65], [10.393, 11.934, 10.729]], "Se": [[10.052, 1.195, 2.439], [6.103, 9.765, 10.938], [6.934, 1.46, 10.954], [0.672, 11.257, 10.973], [6.976, 2.198, 3.807], [7.307, 3.435, 0.576], [8.576, 4.743, 10.564], [4.254, 2.75, 8.528], [5.598, 6.967, 5.96], [0.331, 3.43, 7.219], [7.405, 9.664, 7.803], [4.026, 4.347, 2.693], [2.432, 7.965, 10.853], [5.159, 6.798, 0.251], [9.902, 9.369, 10.518], [12.657, 6.461, 12.414], [13.066, 9.193, 6.778], [9.22, 10.951, 2.263], [11.909, 12.128, 0.453], [2.211, 4.495, 11.169], [2.224, 12.963, 0.673], [10.248, 12.556, 3.545], [10.457, 4.748, 7.588], [9.029, 12.516, 8.634], [5.275, 12.839, 8.447], [12.229, 3.208, 10.511]], "Si": [[8.167, 9.932, 11.873], [5.838, 0.255, 3.517], [11.423, 0.957, 0.59], [6.159, 1.507, 8.821], [12.919, 3.307, 2.361], [7.036, 11.287, 2.744], [12.419, 4.542, 8.676], [3.458, 0.66, 9.035], [0.619, 11.625, 13.227], [6.196, 8.788, 0.63], [12.273, 6.057, 2.377], [1.758, 6.149, 9.671], [4.337, 7.087, 7.946]]}}, "structure_relaxed_by_dft": {"cubic_cell_side_angstrom": 13.427, "positions_angstrom": {"S": [[1.746, 13.308, 7.504], [10.09, 1.53, 12.515], [11.039, 4.541, 2.744], [11.953, 7.778, 1.259], [6.284, 6.096, 8.896], [3.513, 0.22, 3.99], [2.759, 5.79, 8.155], [8.336, 11.768, 12.508], [12.986, 2.496, 0.662], [6.542, 11.978, 4.9], [7.677, 2.104, 7.445], [2.418, 8.34, 4.31], [11.105, 1.045, 6.71], [2.355, 1.303, 10.469], [5.323, 9.959, 12.817], [0.744, 5.278, 2.53], [1.062, 10.083, 0.367], [4.336, 8.927, 7.953], [5.932, 9.428, 2.669], [0.587, 11.502, 3.691], [13.157, 6.667, 9.37], [0.096, 2.149, 4.059], [8.351, 8.415, 0.307], [12.005, 7.547, 4.431], [6.263, 12.902, 1.804]], "Sb": [[5.426, 8.996, 5.716], [2.405, 11.34, 2.03], [1.661, 7.017, 13.048], [0.671, 7.3, 5.755], [0.297, 0.47, 9.447], [11.827, 3.227, 5.858], [3.671, 2.684, 4.238], [7.568, 6.081, 6.766], [5.939, 4.823, 2.136], [10.565, 4.015, 12.434], [9.728, 1.53, 8.714], [2.041, 10.563, 5.421], [6.564, 4.085, 11.719], [10.298, 11.94, 10.991]], "Se": [[9.873, 1.179, 2.517], [6.318, 9.229, 10.956], [6.621, 1.581, 10.99], [0.444, 11.553, 10.717], [6.274, 2.22, 4.331], [7.456, 3.392, 0.623], [8.814, 4.81, 10.698], [4.334, 2.679, 7.959], [5.055, 6.303, 5.657], [0.423, 3.561, 7.489], [7.942, 8.587, 6.36], [3.731, 3.503, 1.765], [2.362, 8.364, 10.892], [5.06, 6.676, 0.5], [10.122, 9.335, 10.723], [12.464, 6.9, 12.711], [0.282, 9.541, 7.0], [9.29, 10.867, 2.675], [11.989, 12.293, 0.639], [2.174, 4.883, 11.624], [2.178, 13.341, 0.389], [10.122, 12.719, 3.885], [10.486, 4.925, 7.775], [9.111, 12.431, 8.738], [5.186, 12.826, 8.682], [12.39, 3.363, 10.681]], "Si": [[8.31, 9.726, 11.991], [5.623, 0.132, 3.735], [11.36, 1.048, 0.735], [6.134, 1.513, 8.761], [12.928, 3.485, 2.578], [7.071, 11.271, 2.927], [12.423, 4.711, 8.866], [3.328, 0.732, 8.653], [0.583, 11.978, 12.945], [6.28, 8.59, 0.713], [12.293, 6.295, 2.744], [1.793, 6.396, 9.985], [4.56, 6.837, 7.91]]}}, "notes_on_the_results": {"why_null": "Values of r2scan_gap_ev and hse06_gap_ev that aren't known to be sound are left out."}, "run_times": ["the first learned potential's quench at 0.5 K/ps in LAMMPS, 4 melts to a run, 4 runs (399 to 401 atoms): 5,213 to 8,004 s each on 4 vCPUs (AMD EPYC).", "the second learned potential's quench at 0.5 K/ps in LAMMPS, 16 melts to a run: 7,479 s on 16 vCPUs (AMD EPYC).", "the second learned potential's quench of small cells in LAMMPS, 6 cells to a run: 116 s on 8 vCPUs (AMD EPYC).", "r²SCAN-D3 relaxation of the atoms in the DFT code, 6 cells to a run: 1,252 s on 16 vCPUs (Intel Xeon).", "HSE06 single point, 6 cells to a run: 155 s on 16 vCPUs (Intel Xeon).", "r²SCAN-D3 single point, 6 cells to a run: 57 s on 16 vCPUs (Intel Xeon)."]}